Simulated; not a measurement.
{"property": "segregation of a dopant, solute or vacancy to a planar fault", "host": "BP", "host_structure": "zinc-blende", "fault": "coherent twin boundary on (1 1 1)", "guest": "Se on a site of P, at a charge of +1", "series": ["Guests on sites of P at the coherent twin boundary on (1 1 1) in zinc-blende BP"], "definition": "A segregation energy is that of the cell with the guest at a site, less that with it at the reference, 8.8 Å from the fault's middle. A negative one means that the fault binds the guest. The twin is a rotated one, which keeps the crystal's polarity. The cell has a uniform background of opposite charge, and no free carriers. The record is for this charge alone, which needn't be the stable one. The fault is polar: in r²SCAN an electron's potential energy steps by −0.045 eV across it, as the height rises towards the cation face. So a positive guest lies 0.045 eV higher anywhere above the fault, until free carriers screen the step. Its energies are shifted to count from the crystal on the other side, with the repeated cell's own field taken out. Every method takes r²SCAN's step, so they agree more than they otherwise would. ", "method": "r²SCAN in VASP 6.6.1, with plane waves and PAW, in a fixed periodic cell of 336 sites, in which the faults lie 18 Å apart and the guest 11.1 Å from its images. The learned potential PET-MAD, which knows no charge, relaxed 24 starts, with the guest or its neighbours pushed off each site. r²SCAN relaxed every atom, from each ideal site, shaken and without symmetry. It took the PAW files P, B and Se, and our own optimiser moved the atoms. Any Bader charges are critic2's, on VASP's grid, and any moments are within the PAW spheres. The plane waves had a cutoff of 400 eV, with Gaussian smearing of 0.01 eV, and energies are taken to zero width. The k-mesh was 2×2×1, shifted off Γ. Each final structure was run with and without spin, unless it had closed shells and a gap of over 0.4 eV, and the lower state kept. HSE06 and PBEsol repeated the main sites as single points on r²SCAN's structures, at 400 and 400 eV. The structures were scaled by 0.998 for PBEsol, which brings the pure host to that functional's own volume. HSE06 began from r²SCAN's spin, at the one k-point (¼, ¼, ¼) and with a coarser grid for the orbitals, and its energies add r²SCAN's change from those to its own mesh and grid. There is no spin–orbit coupling, and no vibration or temperature. Neighbours are listed out to 2.39 Å, or to 1.22 times the nearest one's distance if that is more. The clean fault's and the perfect crystal's values are from smaller cells, with their own meshes and cutoffs. VASP's warning BRMIX is harmless where it comes from starting a charged cell with neutral atoms' densities.", "known_errors": "No segregation energy has been checked against a measurement. Wider or longer cells moved ten guests' energies by 0.003 eV (3%) on average, and at most by 0.019. A search with about three times the starts, and harder shakes, changed one of 32 cases drawn at random by over 0.01 eV: an interstitial H, by 0.08. None of those guests had a lone pair. Any checks and tests that are quoted were made in another program, our DFT code, on like cells. On 33 cases in semiconductors, the two programs' segregation energies differed on average by 0.005 eV (2%) in r²SCAN and 0.004 (2%) in HSE06, and at most by 0.04 of 1.5 eV.", "segregation_energy_on_the_site_nearest_the_fault's_middle_eV": {"r2SCAN": 0.003, "HSE06": 0.012, "PBEsol": 0.013}, "agreement": "A method is within 0.01 of zero, so the sign is unsure. They span 0.01, or 107% of their mean size.", "lowest_site_near_the_fault": {"height_ang": -4.26, "segregation_energy_eV": {"r2SCAN": -0.003, "HSE06": -0.004, "PBEsol": -0.004}}, "sites": [{"height_ang": 0.99, "segregation_energy_eV": {"r2SCAN": 0.003, "HSE06": 0.012, "PBEsol": 0.013}, "r2SCAN": {"without_the_guest": {"stacking": "hexagonal", "neighbours_ang": "3 B at 1.964, 1 B at 1.986"}, "neighbours_ang": "3 B at 2.077, 1 B at 2.100", "move_off_the_site_ang": 0.0, "bader_charge_e": -0.8, "gap_on_a_mesh_that_misses_the_band_edges_eV": 1.31}}, {"height_ang": -1.65, "segregation_energy_eV": {"r2SCAN": 0.018, "HSE06": 0.018, "PBEsol": 0.017}, "r2SCAN": {"without_the_guest": {"stacking": "cubic", "neighbours_ang": "4 B at 1.963"}, "neighbours_ang": "4 B at 2.072", "move_off_the_site_ang": 0.0, "bader_charge_e": -0.8, "gap_on_a_mesh_that_misses_the_band_edges_eV": 1.27}}, {"height_ang": 3.61, "segregation_energy_eV": {"r2SCAN": 0.057}, "r2SCAN": {"without_the_guest": {"stacking": "cubic", "neighbours_ang": "4 B at 1.961"}, "neighbours_ang": "1 B at 2.068, 3 B at 2.073", "move_off_the_site_ang": 0.0, "bader_charge_e": -0.8, "gap_on_a_mesh_that_misses_the_band_edges_eV": 1.29}}, {"height_ang": -4.26, "segregation_energy_eV": {"r2SCAN": -0.003, "HSE06": -0.004, "PBEsol": -0.004}, "r2SCAN": {"without_the_guest": {"stacking": "cubic", "neighbours_ang": "4 B at 1.962"}, "neighbours_ang": "4 B at 2.074", "move_off_the_site_ang": 0.0, "bader_charge_e": -0.8, "gap_on_a_mesh_that_misses_the_band_edges_eV": 1.29}}, {"height_ang": -6.88, "segregation_energy_eV": {"r2SCAN": -0.001}, "r2SCAN": {"without_the_guest": {"stacking": "cubic", "neighbours_ang": "4 B at 1.962"}, "neighbours_ang": "4 B at 2.074", "move_off_the_site_ang": 0.0, "bader_charge_e": -0.8, "gap_on_a_mesh_that_misses_the_band_edges_eV": 1.27}}, {"height_ang": 8.84, "role": "the reference", "stands_at_eV": 0.045, "r2SCAN": {"without_the_guest": {"stacking": "cubic", "neighbours_ang": "4 B at 1.962"}, "neighbours_ang": "4 B at 2.074", "move_off_the_site_ang": 0.0, "bader_charge_e": -0.8, "gap_on_a_mesh_that_misses_the_band_edges_eV": 1.27}}], "clean_fault_r2SCAN": {"energy_mJ_per_m2": 18.8, "expansion_along_the_normal_ang": 0.023, "volume_for_each_site_ang3": 11.65}, "perfect_crystal_r2SCAN": {"space_group": "F-43m (216)", "unstrained_cell_to_which_the_indices_refer": {"a_ang": 4.532, "b_ang": 4.532, "c_ang": 4.532, "alpha": 90.0, "beta": 90.0, "gamma": 90.0}, "bulk_modulus_at_fixed_shape_and_sites_GPa": 170, "unstrained_gap_on_its_own_denser_mesh_eV": 1.44}, "structures_r2SCAN": {"about": "The atoms are those nearest the guest, in Å from it, with z along the fault's normal.", "cell_ang": [[9.614, -5.551, 0.0], [0.0, 11.101, 0.0], [0.0, 0.0, 36.678]], "at_a_height_of_0.99_ang": ["Se 0.000 0.000 0.000", "B 1.693 0.977 0.701", "B 0.000 -1.955 0.701", "B -1.693 0.977 0.701", "B -0.001 0.000 -2.100", "P 1.611 2.798 -0.001", "P 3.229 -0.004 -0.001", "P -1.618 -2.795 -0.001", "P 1.618 -2.795 -0.001", "P -3.229 -0.004 -0.001", "P -1.611 2.798 -0.001", "P -1.610 0.930 2.650", "P 1.611 0.930 2.650", "P 0.001 -1.860 2.650", "P 1.619 0.935 -2.660", "P -0.001 -1.870 -2.660", "P -1.621 0.935 -2.659"], "at_the_reference": ["Se 0.000 0.000 0.000", "B 1.691 0.977 0.695", "B 0.000 -1.953 0.695", "B -1.691 0.977 0.695", "B 0.000 0.001 -2.075", "P 1.618 -2.794 -0.003", "P 1.611 2.799 -0.003", "P 3.229 -0.004 -0.003", "P -1.618 -2.794 -0.003", "P -3.229 -0.004 -0.003", "P -1.610 2.799 -0.003", "P 1.611 0.930 2.646", "P -1.620 -0.934 -2.638", "P 1.619 -0.934 -2.638", "P 0.000 -1.859 2.646", "P 0.000 1.871 -2.639", "P -1.611 0.930 2.646"]}, "run_times": ["r²SCAN relaxation of the perfect crystal, in VASP (2 atoms): 55 s on 16 vCPUs (Intel Xeon).", "r²SCAN relaxation of a fault, with single points of it and of the perfect crystal, in VASP, 2 runs (28 to 52 atoms): 239 to 686 s each on 32 vCPUs (AMD EPYC, Intel Xeon).", "a search of a guest's sites and forms on the learned potential PET-MAD (336 atoms): 169 s on 16 vCPUs (Intel Xeon).", "r²SCAN runs of the wide cell without a guest, in VASP, 2 runs (336 atoms): 582 to 25,003 s each on 32 vCPUs (AMD EPYC, Intel Xeon).", "r²SCAN relaxation and single point of a guest at one site, in VASP, 6 runs (336 atoms): 3,961 to 9,883 s each on 32 vCPUs (AMD EPYC).", "HSE06 single points on r²SCAN's structures, in VASP, 4 runs (336 atoms): 3,079 to 5,087 s each on 32 vCPUs (AMD EPYC).", "PBEsol search for the perfect crystal's volume, in VASP (2 atoms): 14 s on 16 vCPUs (AMD EPYC).", "PBEsol single points on r²SCAN's structures, in VASP, 4 runs (336 atoms): 416 to 639 s each on 32 vCPUs (AMD EPYC, Intel Xeon)."]}